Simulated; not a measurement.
{"formula": "FrEuI3", "space_group": "Cmcm", "property": "magnetic ground state among collinear orders", "method": {"name": "r²SCAN+rVV10", "program": "dft", "known_error": "On compounds whose moments are Eu's in our tests, it told rightly whether a magnet has a net moment or is an antiferromagnet in 40 of 65, gave a net moment to 25 of the 51 antiferromagnets, and gave moments to all 6 that have no magnetic order."}, "notes": ["The moments are spins alone, and a site's is that within a sphere whose radius is about 0.4 of its atom's shortest bond.", "The values with spin–orbit coupling rest on a further run, with no atom moved and the spins started along c. All the others leave it out.", "Nearly all the compounds of Fr from which the hull is built are copies of like elements' compounds, so a missing competing phase is likelier than usual.", "r²SCAN can make the volume of a compound of divalent Eu 5% too small.", "r²SCAN puts europium's filled 4f states too high, so the real gap may be much wider than r²SCAN's.", "With spin–orbit coupling a gap in r²SCAN+rVV10 is usually too narrow, so it needn't be nearer the real one than the gap without."], "caution": "Some of these results are doubtful; see the notes after them.", "structure": {"cell": {"a": 4.751, "b": 15.667, "c": 12.472}, "sites": [["Fr", "4c", 0, 0.2518, 0.25], ["Eu", "4a", 0, 0, 0], ["I", "4c", 0, 0.9515, 0.25], ["I", "8f", 0, 0.3624, 0.5413]], "relaxed_in": "r²SCAN+rVV10", "starting_structure": "a guess, made by putting other elements into another crystal's structure, with its cell estimated from like compounds, by learned potentials and a fit to DFT's volumes"}, "values": {"magnetic_order": "ferromagnetic", "kind_of_order_is_decided_in_this_method": false, "net_moment_μB_per_formula_unit": 7.0, "magnetisation_T": 0.35, "site_moments_μB": {"Eu": 6.93}, "with_spin_orbit": {"sizes_of_spin_moments_μB": {"Eu": 6.9}, "net_spin_moment_μB_per_formula_unit": 6.98}, "without_it_on_the_same_k_points": {"sizes_of_spin_moments_μB": {"Eu": 6.93}, "net_spin_moment_μB_per_formula_unit": 7.0}, "list_of_orders": [{"order": "spins opposed in none of the Eu–Eu pairs at 4.75 Å, all at 6.24 Å and none at 8.19 Å", "energy_meV_per_magnetic_atom": -0.1}, {"order": "spins opposed in none of the Eu–Eu pairs at 4.75 Å, all at 6.24 Å and all at 8.19 Å", "energy_meV_per_magnetic_atom": -0.1}, {"order": "spins opposed in none of the Eu–Eu pairs at 4.75 Å, half at 6.24 Å and none at 8.19 Å", "energy_meV_per_magnetic_atom": -0.1}, {"order": "spins opposed in none of the Eu–Eu pairs at 4.75 Å, half at 6.24 Å and all at 8.19 Å", "energy_meV_per_magnetic_atom": 0.0}, {"order": "parallel spins", "energy_meV_per_magnetic_atom": 0}]}, "ground_state": {"method": "r²SCAN+rVV10", "program": "dft", "energy_above_hull_meV_per_atom": 0}, "notes_on_the_results": {"notes": ["By their coarse meshes of k-points, the list's energies can be several meV off.", "The lowest orders that were compared lie within 1 meV per magnetic atom of each other, so in this method the crystal would order only below about 10 K, if at all, unless other pairs of spins couple more strongly.", "The magnetic order is undecided, since the lowest states are too close to rank with confidence. One of them has opposed spins and no net moment, and the values are for another. The pairs that I bridges at over 140° are Eu–I–Eu at 6.24 Å (153°).", "This is the lowest state found from ten collinear starts. The list's distances and energies, per Eu, are from rougher runs with fewer k-points, on the structure relaxed from parallel spins. With the full k-points, and relaxed only where that promised a gain, the best other state lies within 0.1 meV per Eu of it. The gap depends on the order: in r²SCAN+rVV10 and on the same k-points, another state, with opposed spins and no net moment, has a gap that is 0.08 eV wider. In the rougher runs, an opposed order at +2.1 meV per Eu has a gap in r²SCAN+rVV10 that is 0.22 eV wider than parallel spins'. The list leaves out further states, from 0.0 up."]}}